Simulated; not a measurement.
{"material": "P-3m1 ZrS₂(0001) on P2₁/m HfSe₃(001)", "family": "junctions of semiconductors and insulators", "design": {"substrate": "HfSe3", "film": "ZrS2", "fit": 1}, "method": "One abrupt interface between two stoichiometric slabs in vacuum, at 0 K, with the film strained to the substrate. Indices are on the axes of each space group's standard setting. Each crystal was relaxed beforehand in r²SCAN+rVV10 in VASP. The learned potential PET-MAD ranked its faces and endings, and with D3 chose the arrangement, and but for magnetic metals and some other magnets set the film's thinning and inner displacements and each slab's far face, which DFT holds as they are. r²SCAN+rVV10 in our DFT code (PAW, 480 eV, dipole correction) relaxed up to 6 Å on each side of the interface, and the same atoms of each slab alone, for up to three pairs of endings. The values are those of the pair with the highest work of separation less the cost of its two cuts, which is the potential's less what the bare slabs gain in DFT. Band edges are those of the unstrained bulk crystals in HSE06, plus any spin–orbit shift from r²SCAN in VASP, lined up by the atoms' potentials in each slab's middle, and followed to the interface along any field there.", "check_against_measurements": {"summary": "The valence offsets were compared with published measurements on 103 pairs, whatever face was measured, and the conduction offsets on 40, many of them derived from measured gaps. They were 0.91 and 0.93 eV off (root mean square). Half of the valence offsets were within 0.38 eV, but 19 missed by over 1 eV, and the worst by 3.9 eV. Sorted afterwards, those with a face that is said to be made neutral by a partly filled plane, or with a warning of a field, did no better than predicting no change, and those with a gap of over 6 eV were about 1.2 eV off. The work and the dipole are unchecked. About a fifth of the library was added after this comparison: most of its magnets, ordered alloys and semimetals, every crystal of over 24 atoms, and those with Pr, Nd or a noble gas.", "properties": {"valence offset": {"bar": "missed, with a mean error in a change of 0.92 eV, against a bar of 0.35 and 1.76 for predicting no change", "least_change_taken_as_resolved": "0.95 eV"}, "conduction offset": {"bar": "missed, with a mean error in a change of 0.70 eV, against a bar of 0.35 and 1.42 for predicting no change", "least_change_taken_as_resolved": "0.95 eV"}}}, "warnings": ["Nothing tests how far the two crystals would react in time, or whether this interface could be grown. Other faces, endings or oxygen contents can give very different values."], "substrate": {"formula": "HfSe3", "space_group": "P2_1/m", "lattice_lengths_A": [5.377, 3.723, 9.495], "face": "(001)", "cells_in_the_ending": 1, "outer_planes_before_relaxing": "Se₂, Hf at 1.6 Å, Se at 2.6 Å", "on_the_relaxed_bare_face": "each element's outermost atom lies at a depth of 0.0 Å for Se and 1.6 Å for Hf", "hse06_gap_eV": 0.83, "r2scan_rvv10_gap_without_spin_orbit_coupling_eV": 0.45, "spin_orbit_coupling_included": true, "bare_ionisation_energy_eV": 5.62, "bare_electron_affinity_eV": 4.8}, "film": {"formula": "ZrS2", "space_group": "P-3m1", "lattice_lengths_A": [3.678, 3.678, 5.856], "face": "(0001)", "cells_in_the_ending": 1, "outer_planes_before_relaxing": "S, Zr at 1.4 Å, S at 2.9 Å", "on_the_relaxed_bare_face": "each element's outermost atom lies at a depth of 0.0 Å for S and 1.4 Å for Zr", "note": "The lattice lengths are the unstrained crystal's, and the bare levels the strained film's.", "hse06_gap_eV": 1.67, "r2scan_rvv10_gap_without_spin_orbit_coupling_eV": 1.17, "spin_orbit_coupling_included": true, "bare_ionisation_energy_eV": 6.9, "bare_electron_affinity_eV": 5.23}, "fit": "10 cells of ZrS₂(0001) on 6 of HfSe₃(001), with [1-100] along [1-10], in 120.1 Å² and 264 atoms; the film is strained by +3.0% and −0.4% in the plane and −0.6% along its normal", "values": {"valence_offset_eV": -1.12, "conduction_offset_eV": -0.28, "work_of_separation_J_per_m2": 0.27, "shortest_distance_across_A": 3.46, "interface_dipole_eV": 0.16, "alignment": "staggered (type II), with the lower conduction edge in ZrS₂ and the higher valence edge in HfSe₃"}, "standard_errors": {}, "definitions": {"valence_offset_eV": "The film's valence edge less the substrate's.", "conduction_offset_eV": "The film's conduction edge less the substrate's.", "work_of_separation_J_per_m2": "The energy to part the interface into two relaxed slabs, with the film still strained.", "shortest_distance_across_A": "The shortest distance between an atom of the substrate and one of the film.", "interface_dipole_eV": "How far joining raises the film's levels against the substrate's, from where a common vacuum level puts them."}, "search": ["the learned potential PET-MAD, with D3's dispersion, relaxed 32 placings, and has a work of separation of 0.30 J/m² for this one", "HfSe₃ ends, before relaxing and in one cell of its face, in Se₂, Hf at 1.6 Å, Se at 2.6 Å", "ZrS₂ ends, before relaxing and in one cell of its face, in S, Zr at 1.4 Å, S at 2.9 Å"], "other_endings": [], "bonding": "shortest distance across 3.46 Å (S–Se, the film's atom first); contacts within 1.17 times their covalent radii and 0.7 Å of both atoms' shortest: none", "structure": {"cell_A": [[3.723, 5.377, 0.0], [-14.892, 10.753, 0.0], [0.0, 0.0, 64.0]], "symbols": "Se Se Hf Se Se Hf Se Se Se Se Hf Se Se Hf Se Se Se Se Hf Se Se Hf Se Se Se Se Hf Se Se Hf Se Se Se Se Hf Se Se Hf Se Se Se Se Hf Se Se Hf Se Se Se Se Hf Se Se Hf Se Se Se Se Hf Se Se Hf Se Se Se Se Hf Se Se Hf Se Se Se Se Hf Se Se Hf Se Se Se Se Hf Se Se Hf Se Se Se Se Hf Se Se Hf Se Se Se Se Hf Se Se Hf Se Se Se Se Hf Se Se Hf Se Se Se Se Hf Se Se Hf Se Se Se Se Hf Se Se Hf Se Se Se Se Hf Se Se Hf Se Se Se Se Hf Se Se Hf Se Se S Zr S S Zr S S Zr S S Zr S S Zr S S Zr S S Zr S S Zr S S Zr S S Zr S S Zr S S Zr S S Zr S S Zr S S Zr S S Zr S S Zr S S Zr S S Zr S S Zr S S Zr S S Zr S S Zr S S Zr S S Zr S S Zr S S Zr S S Zr S S Zr S S Zr S S Zr S S Zr S S Zr S S Zr S S Zr S S Zr S S Zr S S Zr S S Zr S S Zr S", "substrate_atoms": 144, "positions_from_the_learned_potential_A": [[-13.96, 10.54, 7.73], [-10.24, 12.9, 7.75], [-8.38, 11.71, 9.35], [-12.1, 9.03, 10.34], [-10.24, 11.71, 11.32], [-10.24, 14.4, 12.31], [-8.38, 13.2, 13.91], [-12.1, 10.19, 13.94], [-10.24, 11.77, 17.15], [-10.24, 14.13, 17.18], [-8.38, 12.94, 18.78], [-12.1, 10.25, 19.76], [-10.24, 12.94, 20.75], [-13.96, 10.25, 21.73], [-12.1, 9.06, 23.32], [-8.38, 11.42, 23.35], [-10.24, 13.0, 26.57], [-10.24, 15.36, 26.6], [-12.1, 8.79, 28.2], [-8.38, 11.48, 29.17], [-10.24, 14.17, 30.16], [-10.24, 11.48, 31.15], [-12.11, 10.3, 32.75], [-8.39, 12.67, 32.72], [-6.51, 10.54, 7.73], [-6.52, 7.52, 7.75], [-4.66, 6.34, 9.35], [-4.65, 9.03, 10.34], [-6.52, 6.33, 11.32], [-6.52, 9.02, 12.31], [-4.65, 7.83, 13.91], [-4.65, 10.19, 13.94], [-6.52, 6.39, 17.15], [-6.52, 8.75, 17.18], [-4.65, 7.56, 18.78], [-4.65, 10.25, 19.76], [-6.52, 7.56, 20.75], [-6.52, 10.25, 21.73], [-4.65, 9.06, 23.32], [-4.65, 6.05, 23.35], [-6.52, 7.62, 26.57], [-6.52, 9.99, 26.6], [-4.65, 8.79, 28.2], [-4.65, 6.1, 29.17], [-6.52, 8.79, 30.16], [-6.51, 6.11, 31.15], [-4.65, 10.28, 32.7], [-4.64, 7.28, 32.75], [-10.24, 10.54, 7.73], [-10.24, 7.52, 7.75], [-8.38, 6.34, 9.35], [-8.38, 9.03, 10.34], [-6.52, 11.71, 11.32], [-10.24, 9.02, 12.31], [-8.38, 7.83, 13.91], [-8.38, 10.19, 13.94], [-6.52, 11.77, 17.15], [-10.24, 8.75, 17.18], [-8.38, 7.56, 18.78], [-8.38, 10.25, 19.76], [-10.24, 7.56, 20.75], [-10.24, 10.25, 21.73], [-8.38, 9.06, 23.32], [-4.65, 11.42, 23.35], [-10.24, 7.62, 26.57], [-10.24, 9.99, 26.6], [-8.38, 8.79, 28.2], [-8.37, 6.11, 29.17], [-10.24, 8.79, 30.16], [-6.51, 11.48, 31.15], [-8.37, 10.31, 32.76], [-8.38, 7.26, 32.78], [-6.51, 5.16, 7.73], [-2.8, 7.52, 7.75], [-0.93, 6.34, 9.35], [-4.65, 3.65, 10.34], [-2.79, 6.33, 11.32], [-2.79, 9.02, 12.31], [-0.93, 7.83, 13.91], [-4.65, 4.82, 13.94], [-2.79, 6.39, 17.15], [-2.79, 8.75, 17.18], [-0.93, 7.56, 18.78], [-4.65, 4.88, 19.76], [-2.79, 7.56, 20.75], [-6.52, 4.88, 21.73], [-4.65, 3.68, 23.32], [-0.93, 6.05, 23.35], [-2.79, 7.62, 26.57], [-2.79, 9.99, 26.6], [-4.65, 3.42, 28.2], [-0.93, 6.11, 29.17], [-2.79, 8.79, 30.16], [-2.78, 6.1, 31.15], [-4.65, 4.93, 32.77], [-0.92, 7.27, 32.76], [0.93, 5.16, 7.73], [0.92, 2.14, 7.75], [-12.1, 11.71, 9.35], [-12.1, 14.4, 10.34], [-13.96, 11.71, 11.32], [0.93, 3.65, 12.31], [-12.1, 13.2, 13.91], [2.79, 4.82, 13.94], [-13.96, 11.77, 17.15], [0.93, 3.38, 17.18], [-12.1, 12.94, 18.78], [2.79, 4.88, 19.76], [0.93, 2.18, 20.75], [0.93, 4.88, 21.73], [-12.1, 14.44, 23.32], [-12.1, 11.42, 23.35], [0.93, 2.24, 26.57], [0.93, 4.61, 26.6], [-12.1, 14.17, 28.2], [-12.1, 11.48, 29.17], [0.93, 3.41, 30.16], [-13.96, 11.48, 31.15], [2.79, 4.92, 32.74], [-12.1, 12.65, 32.77], [-2.79, 5.16, 7.73], [-2.8, 2.14, 7.75], [-0.93, 0.96, 9.35], [-0.93, 3.65, 10.34], [0.93, 6.33, 11.32], [-2.79, 3.65, 12.31], [-0.93, 2.45, 13.91], [-0.93, 4.82, 13.94], [0.93, 6.39, 17.15], [-2.79, 3.38, 17.18], [-0.93, 2.18, 18.78], [-0.93, 4.88, 19.76], [-2.79, 2.18, 20.75], [-2.79, 4.88, 21.73], [-0.93, 3.68, 23.32], [2.79, 6.05, 23.35], [-2.79, 2.24, 26.57], [-2.79, 4.61, 26.6], [-0.93, 3.42, 28.2], [-0.93, 0.73, 29.17], [-2.79, 3.41, 30.16], [0.94, 6.11, 31.15], [-0.91, 4.92, 32.74], [-0.94, 1.9, 32.77], [2.11, 4.26, 56.27], [-11.93, 13.03, 54.85], [-10.7, 14.83, 53.43], [2.06, 4.24, 50.51], [-11.97, 13.02, 49.09], [-10.74, 14.81, 47.67], [2.06, 4.24, 44.69], [-11.97, 13.02, 43.27], [-10.74, 14.81, 41.85], [2.02, 4.24, 38.84], [-12.0, 13.0, 37.45], [-10.75, 14.78, 36.02], [-0.87, 6.41, 56.27], [-0.01, 4.43, 54.85], [1.22, 6.23, 53.43], [-0.92, 6.39, 50.51], [-0.05, 4.42, 49.09], [1.17, 6.2, 47.67], [-0.92, 6.39, 44.69], [-0.05, 4.42, 43.27], [1.17, 6.2, 41.85], [-0.94, 6.36, 38.86], [-0.1, 4.39, 37.43], [1.12, 6.19, 36.0], [-1.24, 2.65, 56.27], [-0.38, 0.67, 54.85], [0.85, 2.46, 53.43], [-1.29, 2.63, 50.51], [-0.43, 0.65, 49.09], [0.8, 2.44, 47.67], [-1.29, 2.63, 44.69], [-0.43, 0.65, 43.27], [0.8, 2.44, 41.85], [-1.32, 2.61, 38.84], [-0.47, 0.63, 37.42], [0.77, 2.43, 36.0], [-3.85, 8.56, 56.27], [-2.99, 6.58, 54.85], [-1.76, 8.38, 53.43], [-3.89, 8.54, 50.51], [-3.03, 6.57, 49.09], [-1.8, 8.36, 47.67], [-3.89, 8.54, 44.69], [-3.03, 6.57, 43.27], [-1.8, 8.36, 41.85], [-3.91, 8.5, 38.94], [-3.08, 6.54, 37.49], [-1.88, 8.35, 36.06], [-4.22, 4.8, 56.27], [-3.36, 2.82, 54.85], [-2.13, 4.61, 53.43], [-4.27, 4.78, 50.51], [-3.41, 2.8, 49.09], [-2.18, 4.59, 47.67], [-4.27, 4.78, 44.69], [-3.41, 2.8, 43.27], [-2.18, 4.59, 41.85], [-4.28, 4.74, 38.9], [-3.45, 2.78, 37.45], [-2.25, 4.58, 36.02], [-6.82, 10.71, 56.27], [-5.97, 8.73, 54.85], [-4.74, 10.53, 53.43], [-6.87, 10.69, 50.51], [-6.01, 8.72, 49.09], [-4.78, 10.51, 47.67], [-6.87, 10.69, 44.69], [-6.01, 8.72, 43.27], [-4.78, 10.51, 41.85], [-6.92, 10.68, 38.97], [-6.06, 8.69, 37.58], [-4.84, 10.49, 36.14], [-7.2, 6.95, 56.27], [-6.34, 4.97, 54.85], [-5.11, 6.76, 53.43], [-7.24, 6.93, 50.51], [-6.38, 4.96, 49.09], [-5.16, 6.74, 47.67], [-7.24, 6.93, 44.69], [-6.38, 4.96, 43.27], [-5.16, 6.74, 41.85], [-7.28, 6.9, 38.97], [-6.43, 4.93, 37.54], [-5.24, 6.74, 36.12], [-9.8, 12.86, 56.27], [-8.95, 10.88, 54.85], [-7.72, 12.68, 53.43], [-9.85, 12.84, 50.51], [-8.99, 10.87, 49.09], [-7.76, 12.66, 47.67], [-9.85, 12.84, 44.69], [-8.99, 10.87, 43.27], [-7.76, 12.66, 41.85], [-9.91, 12.85, 38.91], [-9.02, 10.85, 37.55], [-7.78, 12.63, 36.12], [-10.17, 9.1, 56.27], [-9.32, 7.12, 54.85], [-8.09, 8.91, 53.43], [-10.22, 9.08, 50.51], [-9.36, 7.11, 49.09], [-8.13, 8.89, 47.67], [-10.22, 9.08, 44.69], [-9.36, 7.11, 43.27], [-8.13, 8.89, 41.85], [-10.28, 9.08, 38.94], [-9.4, 7.09, 37.56], [-8.17, 8.87, 36.13], [-13.15, 11.25, 56.27], [-12.3, 9.27, 54.85], [-11.07, 11.06, 53.43], [-13.2, 11.23, 50.51], [-12.34, 9.26, 49.09], [-11.11, 11.04, 47.67], [-13.2, 11.23, 44.69], [-12.34, 9.26, 43.27], [-11.11, 11.04, 41.85], [-13.26, 11.24, 38.86], [-12.38, 9.24, 37.5], [-11.12, 11.01, 36.08]], "relaxed_positions_A": [[-13.96, 10.54, 7.73], [-10.24, 12.9, 7.75], [-8.38, 11.71, 9.35], [-12.1, 9.03, 10.34], [-10.24, 11.71, 11.32], [-10.24, 14.4, 12.31], [-8.38, 13.2, 13.91], [-12.1, 10.19, 13.94], [-10.24, 11.77, 17.15], [-10.24, 14.13, 17.18], [-8.38, 12.94, 18.78], [-12.1, 10.25, 19.76], [-10.24, 12.94, 20.75], [-13.96, 10.25, 21.73], [-12.1, 9.06, 23.32], [-8.38, 11.42, 23.35], [-10.24, 13.0, 26.57], [-10.24, 15.36, 26.6], [-12.1, 8.79, 28.2], [-8.38, 11.48, 29.17], [-10.24, 14.17, 30.16], [-10.25, 11.48, 31.13], [-12.11, 10.3, 32.75], [-8.39, 12.67, 32.72], [-6.51, 10.54, 7.73], [-6.52, 7.52, 7.75], [-4.66, 6.34, 9.35], [-4.65, 9.03, 10.34], [-6.52, 6.33, 11.32], [-6.52, 9.02, 12.31], [-4.65, 7.83, 13.91], [-4.65, 10.19, 13.94], [-6.52, 6.39, 17.15], [-6.52, 8.75, 17.18], [-4.65, 7.56, 18.78], [-4.65, 10.25, 19.76], [-6.52, 7.56, 20.75], [-6.52, 10.25, 21.73], [-4.65, 9.06, 23.32], [-4.65, 6.05, 23.35], [-6.52, 7.62, 26.57], [-6.52, 9.99, 26.6], [-4.65, 8.79, 28.2], [-4.65, 6.1, 29.17], [-6.52, 8.79, 30.16], [-6.51, 6.11, 31.14], [-4.65, 10.29, 32.71], [-4.64, 7.29, 32.74], [-10.24, 10.54, 7.73], [-10.24, 7.52, 7.75], [-8.38, 6.34, 9.35], [-8.38, 9.03, 10.34], [-6.52, 11.71, 11.32], [-10.24, 9.02, 12.31], [-8.38, 7.83, 13.91], [-8.38, 10.19, 13.94], [-6.52, 11.77, 17.15], [-10.24, 8.75, 17.18], [-8.38, 7.56, 18.78], [-8.38, 10.25, 19.76], [-10.24, 7.56, 20.75], [-10.24, 10.25, 21.73], [-8.38, 9.06, 23.32], [-4.65, 11.42, 23.35], [-10.24, 7.62, 26.57], [-10.24, 9.99, 26.6], [-8.38, 8.79, 28.2], [-8.37, 6.11, 29.17], [-10.24, 8.79, 30.16], [-6.52, 11.48, 31.13], [-8.38, 10.31, 32.76], [-8.38, 7.27, 32.78], [-6.51, 5.16, 7.73], [-2.8, 7.52, 7.75], [-0.93, 6.34, 9.35], [-4.65, 3.65, 10.34], [-2.79, 6.33, 11.32], [-2.79, 9.02, 12.31], [-0.93, 7.83, 13.91], [-4.65, 4.82, 13.94], [-2.79, 6.39, 17.15], [-2.79, 8.75, 17.18], [-0.93, 7.56, 18.78], [-4.65, 4.88, 19.76], [-2.79, 7.56, 20.75], [-6.52, 4.88, 21.73], [-4.65, 3.68, 23.32], [-0.93, 6.05, 23.35], [-2.79, 7.62, 26.57], [-2.79, 9.99, 26.6], [-4.65, 3.42, 28.2], [-0.93, 6.11, 29.17], [-2.79, 8.79, 30.16], [-2.79, 6.1, 31.14], [-4.65, 4.93, 32.77], [-0.92, 7.28, 32.75], [0.93, 5.16, 7.73], [0.92, 2.14, 7.75], [-12.1, 11.71, 9.35], [-12.1, 14.4, 10.34], [-13.96, 11.71, 11.32], [0.93, 3.65, 12.31], [-12.1, 13.2, 13.91], [2.79, 4.82, 13.94], [-13.96, 11.77, 17.15], [0.93, 3.38, 17.18], [-12.1, 12.94, 18.78], [2.79, 4.88, 19.76], [0.93, 2.18, 20.75], [0.93, 4.88, 21.73], [-12.1, 14.44, 23.32], [-12.1, 11.42, 23.35], [0.93, 2.24, 26.57], [0.93, 4.61, 26.6], [-12.1, 14.17, 28.2], [-12.1, 11.48, 29.17], [0.93, 3.41, 30.16], [-13.97, 11.48, 31.14], [2.78, 4.92, 32.74], [-12.09, 12.66, 32.76], [-2.79, 5.16, 7.73], [-2.8, 2.14, 7.75], [-0.93, 0.96, 9.35], [-0.93, 3.65, 10.34], [0.93, 6.33, 11.32], [-2.79, 3.65, 12.31], [-0.93, 2.45, 13.91], [-0.93, 4.82, 13.94], [0.93, 6.39, 17.15], [-2.79, 3.38, 17.18], [-0.93, 2.18, 18.78], [-0.93, 4.88, 19.76], [-2.79, 2.18, 20.75], [-2.79, 4.88, 21.73], [-0.93, 3.68, 23.32], [2.79, 6.05, 23.35], [-2.79, 2.24, 26.57], [-2.79, 4.61, 26.6], [-0.93, 3.42, 28.2], [-0.93, 0.73, 29.17], [-2.79, 3.42, 30.16], [0.93, 6.11, 31.13], [-0.91, 4.92, 32.73], [-0.94, 1.9, 32.76], [2.12, 4.26, 56.32], [-11.91, 13.03, 54.9], [-10.68, 14.83, 53.49], [2.07, 4.24, 50.56], [-11.96, 13.02, 49.14], [-10.73, 14.81, 47.72], [2.07, 4.24, 44.74], [-11.96, 13.02, 43.32], [-10.73, 14.81, 41.9], [2.02, 4.23, 38.85], [-12.0, 13.01, 37.45], [-10.75, 14.78, 36.04], [-0.86, 6.41, 56.32], [-0.0, 4.43, 54.9], [1.23, 6.22, 53.49], [-0.9, 6.39, 50.56], [-0.04, 4.42, 49.14], [1.19, 6.2, 47.72], [-0.9, 6.39, 44.74], [-0.04, 4.42, 43.32], [1.19, 6.2, 41.9], [-0.94, 6.36, 38.88], [-0.1, 4.39, 37.43], [1.12, 6.19, 36.01], [-1.23, 2.65, 56.32], [-0.37, 0.67, 54.9], [0.86, 2.46, 53.49], [-1.28, 2.63, 50.56], [-0.42, 0.65, 49.14], [0.81, 2.44, 47.72], [-1.28, 2.63, 44.74], [-0.42, 0.65, 43.32], [0.81, 2.44, 41.9], [-1.32, 2.61, 38.86], [-0.47, 0.64, 37.43], [0.77, 2.42, 36.01], [-3.83, 8.56, 56.32], [-2.98, 6.58, 54.9], [-1.75, 8.38, 53.49], [-3.88, 8.54, 50.56], [-3.02, 6.57, 49.14], [-1.79, 8.35, 47.72], [-3.88, 8.54, 44.74], [-3.02, 6.57, 43.32], [-1.79, 8.35, 41.9], [-3.91, 8.5, 38.96], [-3.09, 6.54, 37.5], [-1.89, 8.35, 36.08], [-4.21, 4.8, 56.32], [-3.35, 2.82, 54.9], [-2.12, 4.61, 53.49], [-4.25, 4.78, 50.56], [-3.39, 2.8, 49.14], [-2.16, 4.59, 47.72], [-4.25, 4.78, 44.74], [-3.39, 2.8, 43.32], [-2.16, 4.59, 41.9], [-4.28, 4.74, 38.92], [-3.46, 2.78, 37.45], [-2.25, 4.59, 36.04], [-6.81, 10.71, 56.32], [-5.96, 8.73, 54.9], [-4.73, 10.53, 53.49], [-6.86, 10.69, 50.56], [-6.0, 8.72, 49.14], [-4.77, 10.5, 47.72], [-6.86, 10.69, 44.74], [-6.0, 8.72, 43.32], [-4.77, 10.5, 41.9], [-6.92, 10.68, 38.99], [-6.06, 8.7, 37.58], [-4.84, 10.49, 36.16], [-7.18, 6.95, 56.32], [-6.33, 4.97, 54.9], [-5.1, 6.76, 53.49], [-7.23, 6.93, 50.56], [-6.37, 4.95, 49.14], [-5.14, 6.74, 47.72], [-7.23, 6.93, 44.74], [-6.37, 4.95, 43.32], [-5.14, 6.74, 41.9], [-7.28, 6.9, 38.99], [-6.43, 4.93, 37.55], [-5.23, 6.73, 36.13], [-9.79, 12.86, 56.32], [-8.94, 10.88, 54.9], [-7.71, 12.68, 53.49], [-9.84, 12.84, 50.56], [-8.98, 10.87, 49.14], [-7.75, 12.66, 47.72], [-9.84, 12.84, 44.74], [-8.98, 10.87, 43.32], [-7.75, 12.66, 41.9], [-9.91, 12.85, 38.92], [-9.03, 10.86, 37.55], [-7.78, 12.63, 36.13], [-10.16, 9.1, 56.32], [-9.31, 7.12, 54.9], [-8.08, 8.91, 53.49], [-10.21, 9.08, 50.56], [-9.35, 7.1, 49.14], [-8.12, 8.89, 47.72], [-10.21, 9.08, 44.74], [-9.35, 7.1, 43.32], [-8.12, 8.89, 41.9], [-10.28, 9.08, 38.96], [-9.4, 7.09, 37.57], [-8.17, 8.87, 36.15], [-13.14, 11.25, 56.32], [-12.29, 9.27, 54.9], [-11.06, 11.06, 53.49], [-13.19, 11.23, 50.56], [-12.33, 9.26, 49.14], [-11.1, 11.04, 47.72], [-13.19, 11.23, 44.74], [-12.33, 9.26, 43.32], [-11.1, 11.04, 41.9], [-13.25, 11.24, 38.88], [-12.38, 9.24, 37.51], [-11.12, 11.01, 36.09]], "largest_force_eV_per_A": 0.03}, "run_times": ["structure search with the learned potential PET-MAD and D3 (264 atoms): 321 s on 16 vCPUs (AMD EPYC).", "r²SCAN+rVV10 potentials and edges of a bulk crystal in our DFT code, 2 runs (3 to 8 atoms): 6 to 11 s each on 16 vCPUs (AMD EPYC, Intel Xeon).", "HSE06 band edges of a bulk crystal in our DFT code, 2 runs (3 to 8 atoms): 8 to 15 s each on 16 vCPUs (AMD EPYC).", "r²SCAN+rVV10 relaxation of a slab in our DFT code (264 atoms): 984 s on 60 vCPUs (Intel Xeon).", "r²SCAN+rVV10 single point of a slab in our DFT code (264 atoms): 500 s on 60 vCPUs (Intel Xeon).", "r²SCAN+rVV10 relaxation of a slab in our DFT code, 2 runs (120 to 144 atoms): 96 to 454 s each on 16 vCPUs (Intel Xeon).", "r²SCAN+rVV10 single point of a slab in our DFT code, 2 runs (120 to 144 atoms): 95 to 389 s each on 16 vCPUs (Intel Xeon)."]}